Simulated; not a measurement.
{"formula": "Y7Ni16", "space_group": "I-42m", "property": "plasma frequency and Fermi velocity", "method": {"name": "r²SCAN", "program": "The DFT code and BoltzTraP2 26.3.1", "known_error": "In our tests on 28 metals, its plasma frequencies missed the measured ones by 13% in the median and were mostly too high, most of all in the magnets Fe and FeSn, at 1.7 and 2.6 times the measured."}, "notes": ["BoltzTraP2 interpolated the bands from 399 irreducible k-points. The sums over the Fermi surface are at 300 K, without spin–orbit coupling. The plasma frequency is Drude's, unscreened. All electrons are taken to have one mean free path λ, which isn't calculated. Correlations that make electrons heavier are left out.", "These are the figures of the magnetic order that is given, and can change much with that order."], "caution": "The crystal's structure or ground state is in some doubt; see the notes after the results.", "structure": {"cell": {"a": 7.083, "c": 14.08}, "sites": [["Y", "2a", 0, 0, 0], ["Y", "4d", 0, 0.5, 0.25], ["Y", "8i", 0.1983, 0.1983, 0.398], ["Ni", "8i", 0.1196, 0.1196, 0.1874], ["Ni", "8i", 0.1381, 0.1381, 0.6975], ["Ni", "16j", 0.114, 0.366, 0.0668]], "relaxed_in": "r²SCAN", "starting_structure": "a guess, made by putting other elements into another crystal's structure, and relaxing or resizing it with learned potentials"}, "values": {"plasma_frequency_eV": 1.85, "rms_fermi_velocity_1e5_m_per_s": 1.55, "resistivity_times_mean_free_path_1e-16_ohm_m2": 24.7, "lowest_plasma_frequency_eV": 1.5, "highest_plasma_frequency_eV": 2.0, "resistivity_times_mean_free_path_along_best_axis_1e-16_ohm_m2": 21.2, "resistivity_times_mean_free_path_along_worst_axis_1e-16_ohm_m2": 36.5, "spin_polarisation_of_current_percent": -11}, "ground_state": {"method": "r²SCAN", "program": "dft", "energy_above_hull_meV_per_atom": 1, "magnetic_order": "ferromagnetic", "kind_of_order_is_decided_in_this_method": false}, "notes_on_the_results": {"notes": ["The plasma frequency is 2.00 eV in the ab plane and 1.50 along c, with a root mean square of 1.85.", "The resistivity times λ is 21.2 × 10⁻¹⁶ Ω m² in the ab plane and 36.5 along c, with a harmonic mean of 24.7.", "The mean plasma frequency is 1.24 eV for the majority spin and 1.38 eV for the minority spin, which add in squares. In these sums the two spins have 0.33 and 0.51 states per eV and atom, with root-mean-square velocities of 1.66 and 1.48 × 10⁵ m/s. With one relaxation time, the current's spin polarisation is 11%, in favour of the minority spin.", "The remaining notes are on the crystal's structure and ground state.", "The magnetic order is undecided, since the lowest states are too close to rank with confidence. DFT often gives a metal weak moments that the real one lacks, so this one's may not be real."]}, "run_times": {"this_property": ["r²SCAN single point with band energies, 11 runs (23 atoms, 245 k-points, spin-polarised): from 35 s (bands at 27 k-points) to 4.8 min (bands at 160 k-points) on 16 vCPUs, summing to 31 min.", "BoltzTraP2, band interpolation and Boltzmann transport, 4 runs (23 atoms, 26 bands): from 6 s (27 irreducible k-points) to 6 s (399 irreducible k-points) on 4 vCPUs (Intel Xeon), summing to 24 s.", "Together these used 8.2 vCPU-hours."]}}